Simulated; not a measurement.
{"series": "Thermal ALD from Ir(hfac)(CO)2 and O3", "what_changes": "the film or its face", "about": "These values are gathered from the members' own records, and the series may have further members that aren't given here. A pair of members is compared in the methods that have both. The methods disagree on it if two put it in opposite orders, each by more than any stated margin, and it's otherwise too close to tell if one is within that margin. Signs are counted likewise. A percentage is null where the mean size is within the margin. Agreement between methods doesn't show that they're right.", "quantities": [{"quantity": "the lowest temperature at which the film grows, limited or not, in K", "methods_and_checks": ["Our own mean-field simulations of thermal ALD on one face of the film, every 25 °C from 50 to 650 °C, with rate constants from plane-wave DFT: rev-vdW-DF2's structures and vibrations, and each functional's single points. Doses are 10 Pa of the precursor for 2 s and 100 Pa of each co-reactant for 10 s. optB88-vdW is close kin to rev-vdW-DF2, and RPBE has no dispersion, which can give a molecule a false barrier to landing. The model has only the film's own surface and buries free carbon only where a quantity says so, so it can miss the decomposition that ends a real window. It assumes that by-products never return, so that an uphill cycle can run, that a dose of Si or B limits itself, and that just one layer of a compound film can react in a cycle, and mixes freely. It also assumes that H and a co-reactant's own species don't crowd the precursor's, though in DFT's layers they do. Many windows rest on that, so a note gives rev-vdW-DF2's value with shared crowding where it differs. Each cycle has its own list of steps, whose choice can change a carbon-bearing precursor's growth hundreds of times, and decide whether there is any. A full layer can jam, since a step's products need their whole size in it, which can give a false lack of growth. Growth can be very sensitive to those sizes: making one residue 7% smaller cut one cycle's a hundredfold, and giving fragments that differ only in H their own sizes, in place of one, moved some onsets by over 200 K, in several functionals alike. Growth counts as the film's where it's near its composition, the precursor doesn't go on depositing with its residues, and no one foreign solid stays favoured, with over one atom a nm² of its foreign elements on the face, through all the doses (in unlimited growth, the precursor's) of the last cycle, or of most of the last ones where they swing. One usually is after some dose, so a real film may be impure. Growth doesn't count as self-limited where a longer dose of the precursor, or of a co-reactant with Al or Zn, was found to raise the deposit steeply, to several layers. All four functionals put every checked deposition from a halide, a carbonyl or RuO4 too far uphill, by about half of its enthalpy's mean size, so a lack of growth, or etching, may be false even where they agree. This model missed our pass mark against published processes (70% of each outcome right, and temperatures within 50 K, better than guessing their median and 75% in order). So did an earlier version, whose cases guided its changes. It ran at its own doses, on flat faces, and is fitted to no case, but wasn't built blind to any. Growth counted, self-limited or not, at any temperature that the paper tried, unless one foreign solid stayed favoured. The figures are rev-vdW-DF2's. Its new cases are too few for a pass. Of 6 processes that grew the metal, it grew it in 3, but all of those are just old cases with one more dose. In 6 that grew an oxide or a nitride, it grew no metal, but nothing else either. For 7 precursors, its temperatures of decomposition were a mean 219 K from the published ones (42% of the absolute temperature; +162 K with its sign), or 120 K (23%; +40 K) if their carbon can become graphite, against 85 K for guessing their median. Many of the published ones are only upper bounds, and one is disputed. On the old cases, which are no test of the changes, it grew the metal in 19 of the 24 that did (RPBE in 4, and rev-vdW-DF2 in 2 if every adsorbate crowds every other), and wrongly in 3 of the 11 that didn't. It was off by 78 K (16%; +58 K) in 18 lowest reported temperatures of growth, against 47 K for guessing, and by 267 K (50%; +255 K) in 8 of decomposition, or 126 K (24%; +37 K) with graphite, against 86 K. Temperatures outside 50 to 650 °C count as those ends, and without graphite 9 of the 15 precursors didn't decompose below 650 °C. Most of the processes that grew the metal burn the ligands of Ru, Rh or Ir, and none confirms the model's growth from a chloride, or of a silicide or an aluminide. The model also missed our pass mark on published processes for Co, Cu, Ni, Pt, W and four nitrides, with no silicide or aluminide among them. They were listed beforehand, but the model was then changed after runs on closely related cycles, and a few weren't calculated. In rev-vdW-DF2 it grew the metal in 13 of 15 that did (7 if every adsorbate crowds every other, and 4 in RPBE), though two of those were only a Cu precursor's own decomposition. The count stayed at 13 until more of nitrogen's steps were added, which made it 14, but that came after these results had been seen, so the gain is no test. It grew the metal in just 2 of 12 more that had been set aside as poorer tests. It grew a conducting nitride in 2 of 10 that did, and only from 450 °C. Of 28 that gave an oxide, another nitride or nothing, it wrongly grew the conductor in 11 (4 with that crowding), and nothing in 14. With O₂ or O₃ as the only co-reactant, all 12 processes of Co, Cu, Ni and W really gave oxides, but it gave the metal in 7. It was off by a mean 122 K (23% of the absolute temperature; +89 K with its sign) in 11 lowest reported temperatures of growth, most of all on the nitrides, against 79 K for guessing their median. In 11 temperatures of decomposition, many only bounds and none on Cu or Ni, it was off by 264 K (51%; +264 K), or 135 K (26%; +84 K) with graphite, against 66 K. Those figures count as 650 °C the 2 that didn't grow below that, and the 7 that didn't decompose (1 with graphite)."], "members": [{"member": "Ir(100)", "note": "None up to 923 K in rev-vdW-DF2, r²SCAN+rVV10, optB88-vdW and RPBE. The precursor's carbon has no sink in the model's main runs, so any that stays shuts the face, and limits the growth by assumption. A lack of deposition by the precursor alone, or a window's upper end, is therefore no sign that it's stable. In the other limit, if its carbon can also become graphite with no barrier, which may be too easy, the precursor alone still stops up to 650 °C in rev-vdW-DF2. Other residues, or fragments that don't reach bare C, can still shut the face, so that is no sign of stability either. IrO2 or IrO3 leaves as fast as its vapour pressure in the model allows at 325 to 650 °C in rev-vdW-DF2; 500 to 650 °C in r²SCAN+rVV10; 350 to 650 °C in optB88-vdW. That rate is an upper bound, and the pressure can be several powers of ten off, so any etching, onset or end of growth there is unsure. Up to 400 °C the film is etched as IrO3 in only some functionals (350 to 400 °C in rev-vdW-DF2; 375 to 400 °C in optB88-vdW; 50 to 400 °C in RPBE), so that may be their error. At 50 °C that gas's vapour pressure is about 1e-21 Pa in rev-vdW-DF2, 1e-30 Pa in r²SCAN+rVV10, 1e-22 Pa in optB88-vdW and 1e2 Pa in RPBE."}, {"member": "Ir(111)", "note": "None up to 923 K in RPBE. With shared crowding, 648 K. The cycles already deposit from 523 K in rev-vdW-DF2 (solid IrO2), 573 K in r²SCAN+rVV10 (solid IrO2) and 523 K in optB88-vdW (solid IrO2), and only the favouring of that solid keeps this from counting. How much of it would form wasn't calculated. At 350 °C rev-vdW-DF2 favours solid C after Ir(hfac)(CO)2, by 0.42 eV an atom; and IrO2 after O3, by 0.95 eV an atom. The model keeps such atoms on top, for another dose to remove, so a real film may be less pure, or that solid. The precursor's carbon has no sink in the model's main runs, so any that stays shuts the face, and limits the growth by assumption. A lack of deposition by the precursor alone, or a window's upper end, is therefore no sign that it's stable. In the other limit, if its carbon can also become graphite with no barrier, which may be too easy, the precursor alone still stops up to 650 °C in rev-vdW-DF2. Other residues, or fragments that don't reach bare C, can still shut the face, so that is no sign of stability either. IrO2 or IrO3 leaves as fast as its vapour pressure in the model allows at 325 to 350 and 400 to 650 °C in rev-vdW-DF2; 500 to 650 °C in r²SCAN+rVV10; 325 to 650 °C in optB88-vdW. That rate is an upper bound, and the pressure can be several powers of ten off, so any etching, onset or end of growth there is unsure. At 325 °C in r²SCAN+rVV10; 350 to 400 °C in optB88-vdW the cycles don't settle, but swing, and their mean is given. Such swings need the model's uniform layer, and may not be real. Up to 400 °C the film is etched as IrO3 in only some functionals (50 to 400 °C in RPBE), so that may be their error. At 50 °C that gas's vapour pressure is about 1e-21 Pa in rev-vdW-DF2, 1e-30 Pa in r²SCAN+rVV10, 1e-22 Pa in optB88-vdW and 1e2 Pa in RPBE. Near or below the simulated amounts of O*, DFT's layers rebuild the face or react, so their saturation is unsure, and a real face may go on reacting.", "rev-vdW-DF2": 573.0, "r²SCAN+rVV10": 598.0, "optB88-vdW": 573.0}, {"member": "Ir(211)", "note": "None up to 923 K in RPBE. With shared crowding, 673 K. At 375 °C rev-vdW-DF2 favours solid C after Ir(hfac)(CO)2, by 0.21 eV an atom; and IrO2 after O3, by 0.92 eV an atom. The model keeps such atoms on top, for another dose to remove, so a real film may be less pure, or that solid. In the model all sites are alike, and each fragment and top has the best place that was found, so on this face every site can act as the step's edge, and the terraces have no paths of their own. As the precursor lands, a ligand already lets go of much of its hold on the metal, so its binding includes that, and its first barriers aren't those of the whole molecule. Whether a search finds such a form is partly chance, and can make similar precursors' binding differ by over 2 eV. The precursor's carbon has no sink in the model's main runs, so any that stays shuts the face, and limits the growth by assumption. A lack of deposition by the precursor alone, or a window's upper end, is therefore no sign that it's stable. In the other limit, if its carbon can also become graphite with no barrier, which may be too easy, the precursor alone still stops up to 650 °C in rev-vdW-DF2. Other residues, or fragments that don't reach bare C, can still shut the face, so that is no sign of stability either. IrO2 or IrO3 leaves as fast as its vapour pressure in the model allows at 325 and 400 to 650 °C in rev-vdW-DF2; 500 to 650 °C in r²SCAN+rVV10; 325 to 650 °C in optB88-vdW; 75 °C in RPBE. That rate is an upper bound, and the pressure can be several powers of ten off, so any etching, onset or end of growth there is unsure. At 225 °C in optB88-vdW the cycles don't settle, but swing, and their mean is given. Such swings need the model's uniform layer, and may not be real. Up to 400 °C the film is etched as IrO3 in only some functionals (50 to 400 °C in RPBE), so that may be their error. At 50 °C that gas's vapour pressure is about 1e-21 Pa in rev-vdW-DF2, 1e-30 Pa in r²SCAN+rVV10, 1e-22 Pa in optB88-vdW and 1e2 Pa in RPBE. In rev-vdW-DF2 at 50 to 100 and 150 to 475 °C the cycles leave over 1.5 units of adsorbed oxide on each nm². It's crowded by its footprint, a rough rule on which the growth can depend strongly. Near or below the simulated amounts of O*, DFT's layers rebuild the face or react, so their saturation is unsure, and a real face may go on reacting.", "rev-vdW-DF2": 623.0, "r²SCAN+rVV10": 673.0, "optB88-vdW": 598.0}], "agreement": {"margin": 25.0, "all methods": {"on_each_member's_sign": {"agree": 2, "disagree": 0}, "on_each_pair's_order": {"agree": 0, "disagree": 0, "too_close_to_tell": 1}}, "r²SCAN+rVV10 against rev-vdW-DF2": {"on_each_member's_sign": {"agree": 2, "disagree": 0}, "on_each_pair's_order": {"agree": 1, "disagree": 0}, "mean_difference": 37.5, "mean_absolute_difference_as_percent_of_the_mean_size": 6.3, "mean_absolute_difference_in_changes_between_members_as_percent_of_their_mean_size": 50.0}, "optB88-vdW against rev-vdW-DF2": {"on_each_member's_sign": {"agree": 2, "disagree": 0}, "on_each_pair's_order": {"agree": 0, "disagree": 0, "too_close_to_tell": 1}, "mean_difference": -12.5, "mean_absolute_difference_as_percent_of_the_mean_size": 2.1, "mean_absolute_difference_in_changes_between_members_as_percent_of_their_mean_size": 50.0}}}, {"quantity": "the lowest temperature at which one dose of the precursor by itself leaves a C atom a nm² in broken ligands, in K", "methods_and_checks": ["Our own mean-field simulations of thermal ALD on one face of the film, every 25 °C from 50 to 650 °C, with rate constants from plane-wave DFT: rev-vdW-DF2's structures and vibrations, and each functional's single points. Doses are 10 Pa of the precursor for 2 s and 100 Pa of each co-reactant for 10 s. optB88-vdW is close kin to rev-vdW-DF2, and RPBE has no dispersion, which can give a molecule a false barrier to landing. The model has only the film's own surface and buries free carbon only where a quantity says so, so it can miss the decomposition that ends a real window. It assumes that by-products never return, so that an uphill cycle can run, that a dose of Si or B limits itself, and that just one layer of a compound film can react in a cycle, and mixes freely. It also assumes that H and a co-reactant's own species don't crowd the precursor's, though in DFT's layers they do. Many windows rest on that, so a note gives rev-vdW-DF2's value with shared crowding where it differs. Each cycle has its own list of steps, whose choice can change a carbon-bearing precursor's growth hundreds of times, and decide whether there is any. A full layer can jam, since a step's products need their whole size in it, which can give a false lack of growth. Growth can be very sensitive to those sizes: making one residue 7% smaller cut one cycle's a hundredfold, and giving fragments that differ only in H their own sizes, in place of one, moved some onsets by over 200 K, in several functionals alike. Growth counts as the film's where it's near its composition, the precursor doesn't go on depositing with its residues, and no one foreign solid stays favoured, with over one atom a nm² of its foreign elements on the face, through all the doses (in unlimited growth, the precursor's) of the last cycle, or of most of the last ones where they swing. One usually is after some dose, so a real film may be impure. Growth doesn't count as self-limited where a longer dose of the precursor, or of a co-reactant with Al or Zn, was found to raise the deposit steeply, to several layers. All four functionals put every checked deposition from a halide, a carbonyl or RuO4 too far uphill, by about half of its enthalpy's mean size, so a lack of growth, or etching, may be false even where they agree. This model missed our pass mark against published processes (70% of each outcome right, and temperatures within 50 K, better than guessing their median and 75% in order). So did an earlier version, whose cases guided its changes. It ran at its own doses, on flat faces, and is fitted to no case, but wasn't built blind to any. Growth counted, self-limited or not, at any temperature that the paper tried, unless one foreign solid stayed favoured. The figures are rev-vdW-DF2's. Its new cases are too few for a pass. Of 6 processes that grew the metal, it grew it in 3, but all of those are just old cases with one more dose. In 6 that grew an oxide or a nitride, it grew no metal, but nothing else either. For 7 precursors, its temperatures of decomposition were a mean 219 K from the published ones (42% of the absolute temperature; +162 K with its sign), or 120 K (23%; +40 K) if their carbon can become graphite, against 85 K for guessing their median. Many of the published ones are only upper bounds, and one is disputed. On the old cases, which are no test of the changes, it grew the metal in 19 of the 24 that did (RPBE in 4, and rev-vdW-DF2 in 2 if every adsorbate crowds every other), and wrongly in 3 of the 11 that didn't. It was off by 78 K (16%; +58 K) in 18 lowest reported temperatures of growth, against 47 K for guessing, and by 267 K (50%; +255 K) in 8 of decomposition, or 126 K (24%; +37 K) with graphite, against 86 K. Temperatures outside 50 to 650 °C count as those ends, and without graphite 9 of the 15 precursors didn't decompose below 650 °C. Most of the processes that grew the metal burn the ligands of Ru, Rh or Ir, and none confirms the model's growth from a chloride, or of a silicide or an aluminide. The model also missed our pass mark on published processes for Co, Cu, Ni, Pt, W and four nitrides, with no silicide or aluminide among them. They were listed beforehand, but the model was then changed after runs on closely related cycles, and a few weren't calculated. In rev-vdW-DF2 it grew the metal in 13 of 15 that did (7 if every adsorbate crowds every other, and 4 in RPBE), though two of those were only a Cu precursor's own decomposition. The count stayed at 13 until more of nitrogen's steps were added, which made it 14, but that came after these results had been seen, so the gain is no test. It grew the metal in just 2 of 12 more that had been set aside as poorer tests. It grew a conducting nitride in 2 of 10 that did, and only from 450 °C. Of 28 that gave an oxide, another nitride or nothing, it wrongly grew the conductor in 11 (4 with that crowding), and nothing in 14. With O₂ or O₃ as the only co-reactant, all 12 processes of Co, Cu, Ni and W really gave oxides, but it gave the metal in 7. It was off by a mean 122 K (23% of the absolute temperature; +89 K with its sign) in 11 lowest reported temperatures of growth, most of all on the nitrides, against 79 K for guessing their median. In 11 temperatures of decomposition, many only bounds and none on Cu or Ni, it was off by 264 K (51%; +264 K), or 135 K (26%; +84 K) with graphite, against 66 K. Those figures count as 650 °C the 2 that didn't grow below that, and the 7 that didn't decompose (1 with graphite)."], "members": [{"member": "Ir(100)", "note": "Perhaps lower in rev-vdW-DF2, r²SCAN+rVV10, optB88-vdW and RPBE. The precursor's carbon has no sink in the model's main runs, so any that stays shuts the face, and limits the growth by assumption. A lack of deposition by the precursor alone, or a window's upper end, is therefore no sign that it's stable. In the other limit, if its carbon can also become graphite with no barrier, which may be too easy, the precursor alone still stops up to 650 °C in rev-vdW-DF2. Other residues, or fragments that don't reach bare C, can still shut the face, so that is no sign of stability either.", "rev-vdW-DF2": 323.0, "r²SCAN+rVV10": 323.0, "optB88-vdW": 323.0, "RPBE": 323.0}, {"member": "Ir(111)", "note": "None up to 923 K in RPBE. Perhaps lower in rev-vdW-DF2, r²SCAN+rVV10 and optB88-vdW. The precursor's carbon has no sink in the model's main runs, so any that stays shuts the face, and limits the growth by assumption. A lack of deposition by the precursor alone, or a window's upper end, is therefore no sign that it's stable. In the other limit, if its carbon can also become graphite with no barrier, which may be too easy, the precursor alone still stops up to 650 °C in rev-vdW-DF2. Other residues, or fragments that don't reach bare C, can still shut the face, so that is no sign of stability either. Near or below the simulated amounts of O*, DFT's layers rebuild the face or react, so their saturation is unsure, and a real face may go on reacting.", "rev-vdW-DF2": 323.0, "r²SCAN+rVV10": 323.0, "optB88-vdW": 323.0}, {"member": "Ir(211)", "note": "Perhaps lower in rev-vdW-DF2, r²SCAN+rVV10, optB88-vdW and RPBE. In the model all sites are alike, and each fragment and top has the best place that was found, so on this face every site can act as the step's edge, and the terraces have no paths of their own. As the precursor lands, a ligand already lets go of much of its hold on the metal, so its binding includes that, and its first barriers aren't those of the whole molecule. Whether a search finds such a form is partly chance, and can make similar precursors' binding differ by over 2 eV. The precursor's carbon has no sink in the model's main runs, so any that stays shuts the face, and limits the growth by assumption. A lack of deposition by the precursor alone, or a window's upper end, is therefore no sign that it's stable. In the other limit, if its carbon can also become graphite with no barrier, which may be too easy, the precursor alone still stops up to 650 °C in rev-vdW-DF2. Other residues, or fragments that don't reach bare C, can still shut the face, so that is no sign of stability either. Near or below the simulated amounts of O*, DFT's layers rebuild the face or react, so their saturation is unsure, and a real face may go on reacting.", "rev-vdW-DF2": 323.0, "r²SCAN+rVV10": 323.0, "optB88-vdW": 323.0, "RPBE": 323.0}], "agreement": {"margin": 25.0, "all methods but RPBE": {"on_each_member's_sign": {"agree": 3, "disagree": 0}, "on_each_pair's_order": {"agree": 0, "disagree": 0, "too_close_to_tell": 3}}, "all methods": {"on_each_member's_sign": {"agree": 3, "disagree": 0}, "on_each_pair's_order": {"agree": 0, "disagree": 0, "too_close_to_tell": 3}}, "r²SCAN+rVV10 against rev-vdW-DF2": {"on_each_member's_sign": {"agree": 3, "disagree": 0}, "on_each_pair's_order": {"agree": 0, "disagree": 0, "too_close_to_tell": 3}, "mean_difference": 0.0, "mean_absolute_difference_as_percent_of_the_mean_size": 0.0, "mean_absolute_difference_in_changes_between_members_as_percent_of_their_mean_size": null}, "optB88-vdW against rev-vdW-DF2": {"on_each_member's_sign": {"agree": 3, "disagree": 0}, "on_each_pair's_order": {"agree": 0, "disagree": 0, "too_close_to_tell": 3}, "mean_difference": 0.0, "mean_absolute_difference_as_percent_of_the_mean_size": 0.0, "mean_absolute_difference_in_changes_between_members_as_percent_of_their_mean_size": null}, "RPBE against rev-vdW-DF2": {"on_each_member's_sign": {"agree": 2, "disagree": 0}, "on_each_pair's_order": {"agree": 0, "disagree": 0, "too_close_to_tell": 1}, "mean_difference": 0.0, "mean_absolute_difference_as_percent_of_the_mean_size": 0.0, "mean_absolute_difference_in_changes_between_members_as_percent_of_their_mean_size": null}}}, {"quantity": "the width of the film's window of self-limited growth up to 400 °C, in K (25 for each temperature in it)", "methods_and_checks": ["Our own mean-field simulations of thermal ALD on one face of the film, every 25 °C from 50 to 650 °C, with rate constants from plane-wave DFT: rev-vdW-DF2's structures and vibrations, and each functional's single points. Doses are 10 Pa of the precursor for 2 s and 100 Pa of each co-reactant for 10 s. optB88-vdW is close kin to rev-vdW-DF2, and RPBE has no dispersion, which can give a molecule a false barrier to landing. The model has only the film's own surface and buries free carbon only where a quantity says so, so it can miss the decomposition that ends a real window. It assumes that by-products never return, so that an uphill cycle can run, that a dose of Si or B limits itself, and that just one layer of a compound film can react in a cycle, and mixes freely. It also assumes that H and a co-reactant's own species don't crowd the precursor's, though in DFT's layers they do. Many windows rest on that, so a note gives rev-vdW-DF2's value with shared crowding where it differs. Each cycle has its own list of steps, whose choice can change a carbon-bearing precursor's growth hundreds of times, and decide whether there is any. A full layer can jam, since a step's products need their whole size in it, which can give a false lack of growth. Growth can be very sensitive to those sizes: making one residue 7% smaller cut one cycle's a hundredfold, and giving fragments that differ only in H their own sizes, in place of one, moved some onsets by over 200 K, in several functionals alike. Growth counts as the film's where it's near its composition, the precursor doesn't go on depositing with its residues, and no one foreign solid stays favoured, with over one atom a nm² of its foreign elements on the face, through all the doses (in unlimited growth, the precursor's) of the last cycle, or of most of the last ones where they swing. One usually is after some dose, so a real film may be impure. Growth doesn't count as self-limited where a longer dose of the precursor, or of a co-reactant with Al or Zn, was found to raise the deposit steeply, to several layers. All four functionals put every checked deposition from a halide, a carbonyl or RuO4 too far uphill, by about half of its enthalpy's mean size, so a lack of growth, or etching, may be false even where they agree. This model missed our pass mark against published processes (70% of each outcome right, and temperatures within 50 K, better than guessing their median and 75% in order). So did an earlier version, whose cases guided its changes. It ran at its own doses, on flat faces, and is fitted to no case, but wasn't built blind to any. Growth counted, self-limited or not, at any temperature that the paper tried, unless one foreign solid stayed favoured. The figures are rev-vdW-DF2's. Its new cases are too few for a pass. Of 6 processes that grew the metal, it grew it in 3, but all of those are just old cases with one more dose. In 6 that grew an oxide or a nitride, it grew no metal, but nothing else either. For 7 precursors, its temperatures of decomposition were a mean 219 K from the published ones (42% of the absolute temperature; +162 K with its sign), or 120 K (23%; +40 K) if their carbon can become graphite, against 85 K for guessing their median. Many of the published ones are only upper bounds, and one is disputed. On the old cases, which are no test of the changes, it grew the metal in 19 of the 24 that did (RPBE in 4, and rev-vdW-DF2 in 2 if every adsorbate crowds every other), and wrongly in 3 of the 11 that didn't. It was off by 78 K (16%; +58 K) in 18 lowest reported temperatures of growth, against 47 K for guessing, and by 267 K (50%; +255 K) in 8 of decomposition, or 126 K (24%; +37 K) with graphite, against 86 K. Temperatures outside 50 to 650 °C count as those ends, and without graphite 9 of the 15 precursors didn't decompose below 650 °C. Most of the processes that grew the metal burn the ligands of Ru, Rh or Ir, and none confirms the model's growth from a chloride, or of a silicide or an aluminide. The model also missed our pass mark on published processes for Co, Cu, Ni, Pt, W and four nitrides, with no silicide or aluminide among them. They were listed beforehand, but the model was then changed after runs on closely related cycles, and a few weren't calculated. In rev-vdW-DF2 it grew the metal in 13 of 15 that did (7 if every adsorbate crowds every other, and 4 in RPBE), though two of those were only a Cu precursor's own decomposition. The count stayed at 13 until more of nitrogen's steps were added, which made it 14, but that came after these results had been seen, so the gain is no test. It grew the metal in just 2 of 12 more that had been set aside as poorer tests. It grew a conducting nitride in 2 of 10 that did, and only from 450 °C. Of 28 that gave an oxide, another nitride or nothing, it wrongly grew the conductor in 11 (4 with that crowding), and nothing in 14. With O₂ or O₃ as the only co-reactant, all 12 processes of Co, Cu, Ni and W really gave oxides, but it gave the metal in 7. It was off by a mean 122 K (23% of the absolute temperature; +89 K with its sign) in 11 lowest reported temperatures of growth, most of all on the nitrides, against 79 K for guessing their median. In 11 temperatures of decomposition, many only bounds and none on Cu or Ni, it was off by 264 K (51%; +264 K), or 135 K (26%; +84 K) with graphite, against 66 K. Those figures count as 650 °C the 2 that didn't grow below that, and the 7 that didn't decompose (1 with graphite)."], "members": [{"member": "Ir(100)", "note": "The precursor's carbon has no sink in the model's main runs, so any that stays shuts the face, and limits the growth by assumption. A lack of deposition by the precursor alone, or a window's upper end, is therefore no sign that it's stable. In the other limit, if its carbon can also become graphite with no barrier, which may be too easy, the precursor alone still stops up to 650 °C in rev-vdW-DF2. Other residues, or fragments that don't reach bare C, can still shut the face, so that is no sign of stability either. IrO2 or IrO3 leaves as fast as its vapour pressure in the model allows at 325 to 650 °C in rev-vdW-DF2; 500 to 650 °C in r²SCAN+rVV10; 350 to 650 °C in optB88-vdW. That rate is an upper bound, and the pressure can be several powers of ten off, so any etching, onset or end of growth there is unsure. Up to 400 °C the film is etched as IrO3 in only some functionals (350 to 400 °C in rev-vdW-DF2; 375 to 400 °C in optB88-vdW; 50 to 400 °C in RPBE), so that may be their error. At 50 °C that gas's vapour pressure is about 1e-21 Pa in rev-vdW-DF2, 1e-30 Pa in r²SCAN+rVV10, 1e-22 Pa in optB88-vdW and 1e2 Pa in RPBE.", "rev-vdW-DF2": 0.0, "r²SCAN+rVV10": 0.0, "optB88-vdW": 0.0, "RPBE": 0.0}, {"member": "Ir(111)", "note": "With shared crowding, 25 K. At 350 °C rev-vdW-DF2 favours solid C after Ir(hfac)(CO)2, by 0.42 eV an atom; and IrO2 after O3, by 0.95 eV an atom. The model keeps such atoms on top, for another dose to remove, so a real film may be less pure, or that solid. The precursor's carbon has no sink in the model's main runs, so any that stays shuts the face, and limits the growth by assumption. A lack of deposition by the precursor alone, or a window's upper end, is therefore no sign that it's stable. In the other limit, if its carbon can also become graphite with no barrier, which may be too easy, the precursor alone still stops up to 650 °C in rev-vdW-DF2. Other residues, or fragments that don't reach bare C, can still shut the face, so that is no sign of stability either. IrO2 or IrO3 leaves as fast as its vapour pressure in the model allows at 325 to 350 and 400 to 650 °C in rev-vdW-DF2; 500 to 650 °C in r²SCAN+rVV10; 325 to 650 °C in optB88-vdW. That rate is an upper bound, and the pressure can be several powers of ten off, so any etching, onset or end of growth there is unsure. At 325 °C in r²SCAN+rVV10; 350 to 400 °C in optB88-vdW the cycles don't settle, but swing, and their mean is given. Such swings need the model's uniform layer, and may not be real. Up to 400 °C the film is etched as IrO3 in only some functionals (50 to 400 °C in RPBE), so that may be their error. At 50 °C that gas's vapour pressure is about 1e-21 Pa in rev-vdW-DF2, 1e-30 Pa in r²SCAN+rVV10, 1e-22 Pa in optB88-vdW and 1e2 Pa in RPBE. Near or below the simulated amounts of O*, DFT's layers rebuild the face or react, so their saturation is unsure, and a real face may go on reacting.", "rev-vdW-DF2": 125.0, "r²SCAN+rVV10": 100.0, "optB88-vdW": 125.0, "RPBE": 0.0}, {"member": "Ir(211)", "note": "With shared crowding, 25 K. At 375 °C rev-vdW-DF2 favours solid C after Ir(hfac)(CO)2, by 0.21 eV an atom; and IrO2 after O3, by 0.92 eV an atom. The model keeps such atoms on top, for another dose to remove, so a real film may be less pure, or that solid. In the model all sites are alike, and each fragment and top has the best place that was found, so on this face every site can act as the step's edge, and the terraces have no paths of their own. As the precursor lands, a ligand already lets go of much of its hold on the metal, so its binding includes that, and its first barriers aren't those of the whole molecule. Whether a search finds such a form is partly chance, and can make similar precursors' binding differ by over 2 eV. The precursor's carbon has no sink in the model's main runs, so any that stays shuts the face, and limits the growth by assumption. A lack of deposition by the precursor alone, or a window's upper end, is therefore no sign that it's stable. In the other limit, if its carbon can also become graphite with no barrier, which may be too easy, the precursor alone still stops up to 650 °C in rev-vdW-DF2. Other residues, or fragments that don't reach bare C, can still shut the face, so that is no sign of stability either. IrO2 or IrO3 leaves as fast as its vapour pressure in the model allows at 325 and 400 to 650 °C in rev-vdW-DF2; 500 to 650 °C in r²SCAN+rVV10; 325 to 650 °C in optB88-vdW; 75 °C in RPBE. That rate is an upper bound, and the pressure can be several powers of ten off, so any etching, onset or end of growth there is unsure. At 225 °C in optB88-vdW the cycles don't settle, but swing, and their mean is given. Such swings need the model's uniform layer, and may not be real. Up to 400 °C the film is etched as IrO3 in only some functionals (50 to 400 °C in RPBE), so that may be their error. At 50 °C that gas's vapour pressure is about 1e-21 Pa in rev-vdW-DF2, 1e-30 Pa in r²SCAN+rVV10, 1e-22 Pa in optB88-vdW and 1e2 Pa in RPBE. In rev-vdW-DF2 at 50 to 100 and 150 to 475 °C the cycles leave over 1.5 units of adsorbed oxide on each nm². It's crowded by its footprint, a rough rule on which the growth can depend strongly. Near or below the simulated amounts of O*, DFT's layers rebuild the face or react, so their saturation is unsure, and a real face may go on reacting.", "rev-vdW-DF2": 50.0, "r²SCAN+rVV10": 25.0, "optB88-vdW": 100.0, "RPBE": 0.0}], "agreement": {"margin": 25.0, "all methods but RPBE": {"on_each_member's_sign": {"agree": 1, "disagree": 0, "too_close_to_tell": 2}, "on_each_pair's_order": {"agree": 1, "disagree": 0, "too_close_to_tell": 2}}, "all methods": {"on_each_member's_sign": {"agree": 0, "disagree": 0, "too_close_to_tell": 3}, "on_each_pair's_order": {"agree": 0, "disagree": 0, "too_close_to_tell": 3}}, "r²SCAN+rVV10 against rev-vdW-DF2": {"on_each_member's_sign": {"agree": 1, "disagree": 0, "too_close_to_tell": 2}, "on_each_pair's_order": {"agree": 2, "disagree": 0, "too_close_to_tell": 1}, "mean_difference": -16.7, "mean_absolute_difference_as_percent_of_the_mean_size": 28.6, "mean_absolute_difference_in_changes_between_members_as_percent_of_their_mean_size": 20.0}, "optB88-vdW against rev-vdW-DF2": {"on_each_member's_sign": {"agree": 2, "disagree": 0, "too_close_to_tell": 1}, "on_each_pair's_order": {"agree": 2, "disagree": 0, "too_close_to_tell": 1}, "mean_difference": 16.7, "mean_absolute_difference_as_percent_of_the_mean_size": 28.6, "mean_absolute_difference_in_changes_between_members_as_percent_of_their_mean_size": 40.0}, "RPBE against rev-vdW-DF2": {"on_each_member's_sign": {"agree": 0, "disagree": 0, "too_close_to_tell": 3}, "on_each_pair's_order": {"agree": 0, "disagree": 0, "too_close_to_tell": 3}, "mean_difference": -58.3, "mean_absolute_difference_as_percent_of_the_mean_size": 100.0, "mean_absolute_difference_in_changes_between_members_as_percent_of_their_mean_size": 100.0}}}]}